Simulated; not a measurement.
{"series": "Ordered monolayers: R = undec-10-enyl; bare GaN(10-10); 2.43 molecules per nm²", "what_changes": "the head", "about": "These values are gathered from the members' own records, and the series may have further members that aren't given here. A pair of members is compared in the methods that have both. The methods disagree on it if two put it in opposite orders, each by more than any stated margin, and it's otherwise too close to tell if one is within that margin. Signs are counted likewise. A percentage is null where the mean size is within the margin. Agreement between methods doesn't show that they're right.", "quantities": [{"quantity": "the energy of the equation, per molecule, in eV", "methods_and_checks": ["Plane-wave PAW DFT in VASP 6.6.1, at 0 K with no vibrations. rev-vdW-DF2 relaxed the structures, and r²SCAN+rVV10, optB88-vdW and BEEF-vdW are single points on those. These calculations missed our marks against measured monolayers, as their changes of work function are off by 69 to 87%, mostly too negative, and their energies are unchecked. A second, harder search of 55 random layers found a packing over 0.1 eV lower for 3 of them, by up to 0.3 eV (16%). It moved their changes of work function, which depend strongly on the packing, by about 0.14 eV (12%) on average, and by up to 1.6 eV."], "members": [{"member": "R–COOH → RCOO* + H*", "rev-vdW-DF2": -4.11, "r²SCAN+rVV10": -4.43, "optB88-vdW": -4.57, "BEEF-vdW": -3.86}, {"member": "R–PO(OH)₂ → RPO₃H* + H*", "note": "Protons moved as it relaxed. In each cell the molecules have given 4 to the face, where by the equation they give 2. The values are of the relaxed structure.", "rev-vdW-DF2": -5.81, "r²SCAN+rVV10": -6.26, "optB88-vdW": -6.34, "BEEF-vdW": -5.33}, {"member": "R–SH → RS* + H*", "rev-vdW-DF2": -3.45, "r²SCAN+rVV10": -3.67, "optB88-vdW": -3.85, "BEEF-vdW": -3.11}], "agreement": {"margin": 0.1, "all methods": {"on_each_member's_sign": {"agree": 3, "disagree": 0}, "on_each_pair's_order": {"agree": 3, "disagree": 0}}, "r²SCAN+rVV10 against rev-vdW-DF2": {"on_each_member's_sign": {"agree": 3, "disagree": 0}, "on_each_pair's_order": {"agree": 3, "disagree": 0}, "mean_difference": -0.33, "mean_absolute_difference_as_percent_of_the_mean_size": 7.4, "mean_absolute_difference_in_changes_between_members_as_percent_of_their_mean_size": 9.7}, "optB88-vdW against rev-vdW-DF2": {"on_each_member's_sign": {"agree": 3, "disagree": 0}, "on_each_pair's_order": {"agree": 3, "disagree": 0}, "mean_difference": -0.463, "mean_absolute_difference_as_percent_of_the_mean_size": 10.4, "mean_absolute_difference_in_changes_between_members_as_percent_of_their_mean_size": 5.5}, "BEEF-vdW against rev-vdW-DF2": {"on_each_member's_sign": {"agree": 3, "disagree": 0}, "on_each_pair's_order": {"agree": 3, "disagree": 0}, "mean_difference": 0.357, "mean_absolute_difference_as_percent_of_the_mean_size": 8.0, "mean_absolute_difference_in_changes_between_members_as_percent_of_their_mean_size": 9.7}}}, {"quantity": "the change of work function, in eV", "methods_and_checks": ["Plane-wave PAW DFT in VASP 6.6.1, at 0 K with no vibrations. rev-vdW-DF2 relaxed the structures, and r²SCAN+rVV10, optB88-vdW and BEEF-vdW are single points on those. These calculations missed our marks against measured monolayers, as their changes of work function are off by 69 to 87%, mostly too negative, and their energies are unchecked. A second, harder search of 55 random layers found a packing over 0.1 eV lower for 3 of them, by up to 0.3 eV (16%). It moved their changes of work function, which depend strongly on the packing, by about 0.14 eV (12%) on average, and by up to 1.6 eV."], "members": [{"member": "R–COOH → RCOO* + H*", "rev-vdW-DF2": -1.13, "r²SCAN+rVV10": -1.11, "optB88-vdW": -1.13, "BEEF-vdW": -1.06}, {"member": "R–PO(OH)₂ → RPO₃H* + H*", "note": "Protons moved as it relaxed. In each cell the molecules have given 4 to the face, where by the equation they give 2. The values are of the relaxed structure.", "rev-vdW-DF2": 0.93, "r²SCAN+rVV10": 1.05, "optB88-vdW": 0.95, "BEEF-vdW": 1.1}, {"member": "R–SH → RS* + H*", "rev-vdW-DF2": -0.7, "r²SCAN+rVV10": -0.66, "optB88-vdW": -0.69, "BEEF-vdW": -0.6}], "agreement": {"margin": 0.3, "all methods": {"on_each_member's_sign": {"agree": 3, "disagree": 0}, "on_each_pair's_order": {"agree": 3, "disagree": 0}}, "r²SCAN+rVV10 against rev-vdW-DF2": {"on_each_member's_sign": {"agree": 3, "disagree": 0}, "on_each_pair's_order": {"agree": 3, "disagree": 0}, "mean_difference": 0.06, "mean_absolute_difference_as_percent_of_the_mean_size": 6.5, "mean_absolute_difference_in_changes_between_members_as_percent_of_their_mean_size": 4.9}, "optB88-vdW against rev-vdW-DF2": {"on_each_member's_sign": {"agree": 3, "disagree": 0}, "on_each_pair's_order": {"agree": 3, "disagree": 0}, "mean_difference": 0.01, "mean_absolute_difference_as_percent_of_the_mean_size": 1.1, "mean_absolute_difference_in_changes_between_members_as_percent_of_their_mean_size": 1.0}, "BEEF-vdW against rev-vdW-DF2": {"on_each_member's_sign": {"agree": 3, "disagree": 0}, "on_each_pair's_order": {"agree": 3, "disagree": 0}, "mean_difference": 0.113, "mean_absolute_difference_as_percent_of_the_mean_size": 12.3, "mean_absolute_difference_in_changes_between_members_as_percent_of_their_mean_size": 4.9}}}]}